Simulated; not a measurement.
{"material": "Fm-3m TaC(100) on R-3m BaNiF₆(10-10)", "family": "metals on semiconductors and insulators", "design": {"substrate": "BaNiF6", "film": "TaC", "fit": 1}, "method": "One abrupt interface between two stoichiometric slabs in vacuum, at 0 K, with the film strained to the substrate. Indices are on the axes of each space group's standard setting. Each crystal was relaxed beforehand in r²SCAN+rVV10 in VASP. The learned potential PET-MAD ranked its faces and endings, and with D3 chose the arrangement, and but for magnetic metals and some other magnets set the film's thinning and inner displacements and each slab's far face, which DFT holds as they are. r²SCAN+rVV10 in our DFT code (PAW, 480 eV, dipole correction) relaxed up to 6 Å on each side of the interface, and the same atoms of each slab alone, for up to three pairs of endings. The values are those of the pair with the highest work of separation less the cost of its two cuts, which is the potential's less what the bare slabs gain in DFT. Band edges are those of the unstrained bulk crystals in HSE06, plus any spin–orbit shift from r²SCAN in VASP, lined up by the atoms' potentials in each slab's middle, and followed to the interface along any field there.", "check_against_measurements": {"summary": "The barriers were compared with published measurements on 249 pairs, whatever face was measured and with a pair's two barriers related by its measured gap, and were 0.45 eV off for electrons and 0.53 for holes (root mean square), with the largest misses on wide gaps. Their differences between two substrates under one metal beat predicting none, though for electrons only narrowly without the gaps of over 5 eV, but those between two metals on one substrate didn't: they were 0.44 eV off against 0.38, though 70% of those measured at 0.2 eV or more had the right sign. The works were compared with those of 62 pairs, mostly from liquid drops on ceramics or glass and then raised by 28% (the median by which the solid metals' calculated surface energies exceed their liquids' measured surface tensions), and were 0.76 J/m² too high on average, most of all on nitrides, SiC and diamond, and their differences were worse than predicting none (1.04 against 0.54 J/m²). The dipole is unchecked. Where two metals' barriers were calculated to differ by 0.65 eV or more, the measured difference was typically a third of that, so a ranking of metals is the calculation's, and may not hold in real contacts. The 25 electron barriers that were calculated at 0.6 eV or less, with 1.5 eV or more for holes, were 0.5 eV too low on average. About a fifth of the library was added after this comparison: most of its magnets, ordered alloys and semimetals, every crystal of over 24 atoms, and those with Pr, Nd or a noble gas. Eleven electron barriers with those metals, seven of them Cr's, were then 0.77 eV off, or 0.43 without Cr on BN, which was 2.2 eV too low. Three more were stopped unfinished.", "properties": {"electron barrier": {"bar": "missed, with an error in a change of substrate of 0.63 eV, against a bar of 0.40 and 1.31 for predicting no change", "least_change_taken_as_resolved": "0.65 eV"}, "hole barrier": {"bar": "missed, with an error in a change of substrate of 0.80 eV, against a bar of 0.40 and 1.71 for predicting no change", "least_change_taken_as_resolved": "0.8 eV"}}, "failed": {"a barrier's change between two metals on one substrate": "an error of 0.44 eV, against a bar of 0.40 and 0.38 for predicting no change", "work of separation": "an error in a change of 1.04 J/m², against a bar of 0.45 and 0.54 for predicting no change"}}, "warnings": ["Nothing tests how far the two crystals would react in time, or whether this interface could be grown. Other faces, endings or oxygen contents can give very different values."], "caution": "Some of these results are doubtful; see the notes after them.", "substrate": {"formula": "BaNiF6", "space_group": "R-3m", "lattice_lengths_A": [7.248, 7.248, 6.913], "face": "(10-10)", "cells_in_the_ending": 1, "outer_planes_before_relaxing": "F, F₂ at 0.7 Å, BaNi at 1.4 Å, F₃ at 2.1 Å (the cut goes through a plane of F₃, and leaves it partly filled, with F)", "on_the_relaxed_bare_face": "each element's outermost atom lies at a depth of 0.0 Å for F, 1.4 Å for Ni and 1.5 Å for Ba", "hse06_gap_eV": 3.98, "r2scan_rvv10_gap_without_spin_orbit_coupling_eV": 2.13, "spin_orbit_coupling_included": true, "bare_ionisation_energy_eV": 10.65, "bare_electron_affinity_eV": 6.67}, "film": {"formula": "TaC", "space_group": "Fm-3m", "lattice_lengths_A": [4.455, 4.455, 4.455], "face": "(100)", "cells_in_the_ending": 1, "outer_planes_before_relaxing": "TaC, TaC at 2.2 Å", "on_the_relaxed_bare_face": "each element's outermost atom lies at a depth of 0.0 Å for C and 0.2 Å for Ta", "note": "The lattice lengths are the unstrained crystal's, and the bare levels the strained film's.", "bare_work_function_eV": 3.62}, "fit": "5 cells of TaC(100) on 1 of BaNiF₆(10-10), with [031] along [0001], in 50.1 Å² and 132 atoms; the film is strained by +2.9% and −1.9% in the plane and +0.1% along its normal", "values": {"electron_barrier_eV": 0.39, "hole_barrier_eV": 3.59, "work_of_separation_J_per_m2": 2.54, "shortest_distance_across_A": 1.91, "interface_dipole_eV": -3.44}, "standard_errors": {"electron_barrier_eV": 0.2, "hole_barrier_eV": 0.2, "interface_dipole_eV": 0.2}, "definitions": {"electron_barrier_eV": "The substrate's conduction edge less the Fermi level.", "hole_barrier_eV": "The Fermi level less the substrate's valence edge.", "work_of_separation_J_per_m2": "The energy to part the interface into two relaxed slabs, with the film still strained.", "shortest_distance_across_A": "The shortest distance between an atom of the substrate and one of the film.", "interface_dipole_eV": "How far joining raises the film's levels against the substrate's, from where a common vacuum level puts them.", "standard_errors": "Rough allowances for tied endings, a field in a slab, charge in r²SCAN's bands or a semimetal's gap on the k-mesh. They aren't statistical, and leave out the method's own error."}, "search": ["the learned potential PET-MAD, with D3's dispersion, relaxed 32 placings, and has a work of separation of 2.61 J/m² for this one", "BaNiF₆ ends, before relaxing and in one cell of its face, in F, F₂ at 0.7 Å, BaNi at 1.4 Å, F₃ at 2.1 Å (the cut goes through a plane of F₃, and leaves it partly filled, with F)", "TaC ends, before relaxing and in one cell of its face, in TaC, TaC at 2.2 Å"], "other_endings": [], "bonding": "shortest distance across 1.91 Å (Ta–F, the film's atom first); contacts within 1.17 times their covalent radii and 0.7 Å of both atoms' shortest: Ta–F 8.0 per nm² at 1.91–2.07 Å", "structure": {"cell_A": [[6.913, 0.0, 0.0], [0.0, 7.248, 0.0], [0.0, 0.0, 46.08]], "symbols": "F F F Ba Ni F F F F F F Ba Ni F F F F F F Ba Ni F F F F F F Ba Ni F F F F F F Ba Ni F F F F F F Ba Ni F F F F F F Ba Ni F F F F F F Ba Ni F F F F F F Ba Ni F F F Ta C Ta C Ta C Ta C Ta C Ta C Ta C Ta C Ta C Ta C Ta C Ta C Ta C Ta C Ta C Ta C Ta C Ta C Ta C Ta C Ta C Ta C Ta C Ta C Ta C Ta C Ta C Ta C Ta C Ta C", "substrate_atoms": 72, "positions_from_the_learned_potential_A": [[4.55, 0.0, 6.59], [6.7, 1.22, 7.28], [6.72, 6.04, 7.28], [2.16, 0.0, 8.16], [5.65, 0.0, 7.98], [0.1, 3.63, 8.73], [4.6, 5.97, 8.69], [4.59, 1.27, 8.7], [2.23, 4.85, 9.35], [2.23, 2.41, 9.34], [6.69, 0.0, 9.45], [4.68, 3.63, 10.16], [1.19, 3.62, 10.11], [2.38, 7.25, 10.86], [0.16, 2.38, 10.86], [0.16, 4.86, 10.87], [4.5, 1.24, 11.55], [4.51, 6.01, 11.55], [2.29, 3.62, 11.53], [6.9, 0.0, 12.27], [3.45, 0.0, 12.28], [4.7, 3.62, 12.94], [2.4, 6.01, 13.0], [2.4, 1.24, 13.0], [6.82, 4.86, 13.66], [6.82, 2.39, 13.66], [4.52, 7.25, 13.71], [2.3, 3.62, 14.37], [5.76, 3.62, 14.37], [0.09, 7.25, 15.04], [4.7, 2.39, 15.09], [4.7, 4.86, 15.09], [2.21, 1.24, 15.75], [2.21, 6.01, 15.75], [6.82, 3.62, 15.8], [4.61, 7.25, 16.47], [1.15, 7.25, 16.47], [2.4, 3.62, 17.13], [0.09, 6.01, 17.18], [0.09, 1.24, 17.18], [4.52, 4.86, 17.84], [4.52, 2.39, 17.84], [2.21, 7.25, 17.9], [6.91, 3.62, 18.56], [3.46, 3.62, 18.56], [4.7, 7.25, 19.22], [2.4, 2.39, 19.27], [2.4, 4.86, 19.27], [6.82, 1.24, 19.94], [6.82, 6.01, 19.94], [4.52, 3.62, 19.99], [2.31, 0.01, 20.41], [5.77, 0.01, 20.66], [6.87, 3.37, 21.75], [4.69, 6.03, 21.43], [4.69, 1.23, 21.41], [2.02, 4.99, 22.47], [2.02, 2.2, 22.63], [0.02, 0.01, 22.06], [4.4, 3.65, 22.62], [0.92, 3.51, 23.25], [3.9, 1.58, 24.23], [6.73, 2.18, 24.13], [6.69, 4.74, 23.86], [5.07, 2.67, 26.29], [5.41, 6.85, 24.32], [1.92, 3.81, 24.71], [1.33, 6.89, 24.21], [5.27, 1.1, 25.21], [3.52, 5.88, 26.27], [2.22, 1.28, 26.33], [6.56, 0.31, 26.35], [4.36, 0.73, 39.27], [6.43, 7.25, 39.49], [5.04, 2.9, 37.14], [4.35, 0.72, 37.21], [4.35, 0.72, 34.97], [2.28, 1.45, 34.97], [5.04, 2.9, 32.72], [4.35, 0.72, 32.76], [4.33, 0.71, 30.54], [5.06, 2.89, 30.48], [5.07, 2.93, 28.29], [4.36, 0.71, 28.29], [5.74, 5.07, 39.27], [0.9, 4.35, 39.49], [6.43, 7.24, 37.14], [5.74, 5.07, 37.21], [5.74, 5.07, 34.97], [3.66, 5.79, 34.97], [6.43, 0.0, 32.72], [5.73, 5.07, 32.76], [5.68, 5.08, 30.55], [6.42, 7.22, 30.51], [6.43, 7.21, 28.36], [5.76, 5.07, 28.23], [1.59, 6.52, 39.27], [3.67, 5.8, 39.49], [2.28, 1.45, 37.14], [1.59, 6.52, 37.21], [1.59, 6.52, 34.97], [6.43, 7.24, 34.97], [2.28, 1.44, 32.74], [1.59, 6.52, 32.77], [1.64, 6.59, 30.56], [2.28, 1.46, 30.49], [2.29, 1.49, 28.22], [1.57, 6.49, 28.3], [2.97, 3.62, 39.27], [5.05, 2.9, 39.49], [3.66, 5.79, 37.14], [2.97, 3.62, 37.21], [2.97, 3.62, 34.97], [0.9, 4.34, 34.97], [3.66, 5.79, 32.73], [2.97, 3.62, 32.76], [3.01, 3.61, 30.55], [3.65, 5.8, 30.47], [3.64, 5.81, 28.17], [2.96, 3.63, 28.25], [0.21, 2.17, 39.27], [2.28, 1.45, 39.49], [0.9, 4.34, 37.14], [0.2, 2.17, 37.21], [0.21, 2.17, 34.97], [5.04, 2.89, 34.97], [0.9, 4.35, 32.72], [0.21, 2.18, 32.77], [0.19, 2.11, 30.57], [0.9, 4.35, 30.52], [0.91, 4.33, 28.48], [0.22, 2.21, 28.33]], "relaxed_positions_A": [[4.55, 0.0, 6.59], [6.7, 1.22, 7.28], [6.72, 6.04, 7.28], [2.16, 0.0, 8.16], [5.65, 0.0, 7.98], [0.1, 3.63, 8.73], [4.6, 5.97, 8.69], [4.59, 1.27, 8.7], [2.23, 4.85, 9.35], [2.23, 2.41, 9.34], [6.69, 0.0, 9.45], [4.68, 3.63, 10.16], [1.19, 3.62, 10.11], [2.38, 7.25, 10.86], [0.16, 2.38, 10.86], [0.16, 4.86, 10.87], [4.5, 1.24, 11.55], [4.51, 6.01, 11.55], [2.29, 3.62, 11.53], [6.9, 0.0, 12.27], [3.45, 0.0, 12.28], [4.7, 3.62, 12.94], [2.4, 6.01, 13.0], [2.4, 1.24, 13.0], [6.82, 4.86, 13.66], [6.82, 2.39, 13.66], [4.52, 7.25, 13.71], [2.3, 3.62, 14.37], [5.76, 3.62, 14.37], [0.09, 7.25, 15.04], [4.7, 2.39, 15.09], [4.7, 4.86, 15.09], [2.21, 1.24, 15.75], [2.21, 6.01, 15.75], [6.82, 3.62, 15.8], [4.61, 7.25, 16.47], [1.15, 7.25, 16.47], [2.4, 3.62, 17.13], [0.09, 6.01, 17.18], [0.09, 1.24, 17.18], [4.52, 4.86, 17.84], [4.52, 2.39, 17.84], [2.21, 7.25, 17.9], [6.91, 3.62, 18.56], [3.46, 3.62, 18.56], [4.7, 7.25, 19.22], [2.4, 2.39, 19.27], [2.4, 4.86, 19.27], [6.82, 1.24, 19.94], [6.82, 6.01, 19.94], [4.52, 3.62, 19.99], [2.33, 0.0, 20.45], [5.78, 0.01, 20.68], [6.92, 3.46, 21.72], [4.7, 6.03, 21.44], [4.71, 1.24, 21.42], [2.12, 5.05, 22.49], [2.06, 2.23, 22.54], [0.08, 0.01, 22.06], [4.47, 3.66, 22.66], [0.98, 3.53, 23.22], [3.87, 1.56, 24.19], [6.76, 2.17, 24.06], [6.77, 4.76, 23.88], [5.08, 2.62, 26.21], [5.37, 6.85, 24.21], [1.98, 3.74, 24.68], [1.36, 6.99, 24.2], [5.24, 1.05, 25.15], [3.55, 5.84, 26.21], [2.2, 1.3, 26.27], [6.53, 0.25, 26.25], [4.34, 0.69, 39.22], [6.42, 7.21, 39.44], [5.03, 2.85, 37.09], [4.34, 0.68, 37.17], [4.34, 0.68, 34.92], [2.27, 1.4, 34.92], [5.03, 2.85, 32.66], [4.34, 0.68, 32.71], [4.33, 0.68, 30.47], [5.03, 2.85, 30.44], [5.04, 2.86, 28.23], [4.34, 0.67, 28.25], [5.73, 5.03, 39.22], [0.89, 4.31, 39.44], [6.41, 7.2, 37.09], [5.72, 5.03, 37.17], [5.72, 5.03, 34.92], [3.65, 5.75, 34.92], [6.41, -0.04, 32.66], [5.73, 5.03, 32.71], [5.69, 5.05, 30.48], [6.41, 7.2, 30.45], [6.41, 7.19, 28.29], [5.73, 5.03, 28.21], [1.58, 6.48, 39.22], [3.65, 5.76, 39.44], [2.27, 1.41, 37.09], [1.57, 6.48, 37.17], [1.57, 6.48, 34.92], [6.41, 7.2, 34.92], [2.27, 1.4, 32.68], [1.57, 6.47, 32.72], [1.6, 6.5, 30.48], [2.27, 1.41, 30.44], [2.27, 1.42, 28.18], [1.57, 6.46, 28.26], [2.96, 3.58, 39.22], [5.04, 2.86, 39.44], [3.65, 5.75, 37.09], [2.96, 3.58, 37.17], [2.96, 3.58, 34.92], [0.88, 4.3, 34.92], [3.65, 5.75, 32.68], [2.96, 3.58, 32.71], [2.98, 3.56, 30.49], [3.65, 5.75, 30.43], [3.63, 5.75, 28.12], [2.95, 3.58, 28.22], [0.2, 2.13, 39.22], [2.27, 1.41, 39.44], [0.88, 4.3, 37.09], [0.19, 2.13, 37.17], [0.19, 2.13, 34.92], [5.03, 2.85, 34.92], [0.88, 4.3, 32.65], [0.19, 2.13, 32.72], [0.18, 2.11, 30.48], [0.88, 4.3, 30.45], [0.88, 4.3, 28.38], [0.2, 2.15, 28.29]], "largest_force_eV_per_A": 0.046}, "notes_on_the_results": {"known_limit": "Against measurements of liquid metals on crystals with a gap, this method's works of separation did worse than predicting no change. They are those of ideal, clean faces, and can be many times the measured ones, above all on diamond, SiC and nitrides. ", "warnings": ["BaNiF₆'s bare levels, and so the dipole, are those of its partly filled plane, and may be far from a real surface's. So may the line-up, where the crystals hardly bond.", "The Fermi level has reached r²SCAN's own conduction band, whose carriers hold it back, so the barriers are less sure. The edges are read just behind the relaxed atoms.", "The joined cell has rearranged, moving an atom of F in BaNiF₆ by 2.6 Å, and another search could end elsewhere.", "The crystals have begun to react or mix, and the values include that. These atoms have lost at least half of their shortest bonds to their own crystal, and are bonded to the other: 2 F of BaNiF₆ (from Ni to Ta)."]}, "run_times": ["structure search with the learned potential PET-MAD and D3 (132 atoms): 446 s on 16 vCPUs (AMD EPYC).", "r²SCAN+rVV10 potentials and edges of a bulk crystal in our DFT code (8 atoms): 6 s on 16 vCPUs (AMD EPYC).", "HSE06 band edges of a bulk crystal in our DFT code (8 atoms): 9 s on 16 vCPUs (AMD EPYC).", "r²SCAN+rVV10 relaxation of a slab in our DFT code, 3 runs (60 to 132 atoms): 37 to 748 s each on 16 vCPUs (Intel Xeon).", "r²SCAN+rVV10 single point of a slab in our DFT code (132 atoms): 293 s on 60 vCPUs (Intel Xeon).", "r²SCAN+rVV10 single point of a slab in our DFT code, 2 runs (60 to 72 atoms): 57 to 127 s each on 16 vCPUs (Intel Xeon)."]}